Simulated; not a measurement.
{"series": "Pairs of a vacancy of Zn with a defect on a site of In in crystalline InGaZnO4 with Ga and Zn ordered, at the charge -1", "what_changes": "the partner", "about": "These values are gathered from the members' own records, and the series may have further members that aren't given here. A pair of members is compared in the methods that have both. The methods disagree on it if two put it in opposite orders, each by more than any stated margin, and it's otherwise too close to tell if one is within that margin. Signs are counted likewise. A percentage is null where the mean size is within the margin. Agreement between methods doesn't show that they're right.", "quantities": [{"quantity": "the relaxation volume with the Fermi level tied to the valence band's edge, in Å³", "methods_and_checks": ["Plane-wave PAW DFT, from supercells' stresses, with each method on its own lattice. Against measurements, and as a share of their mean size, HSE06 missed the volumes of 12 dopants in Si, Ge, GaAs and diamond by 20% on average, the pressure shifts of 16 levels in Si, Ge, GaAs and InP by 19%, and the traceless dipoles of 6 defects in Si and diamond by 26%, with every clear sign right. Most of those levels' shifts are largely the band's own. No other host was checked, and so no oxide or nitride."], "members": [{"member": "Hf on a site of In", "HSE06": -2.2, "DD-r²SCAN": -2.4, "r²SCAN": -3.4}, {"member": "Sn on a site of In", "HSE06": -2.8, "DD-r²SCAN": -3.2, "r²SCAN": -3.8}], "agreement": {"margin": 0.7, "all methods": {"on_each_member's_sign": {"agree": 2, "disagree": 0}, "on_each_pair's_order": {"agree": 0, "disagree": 0, "too_close_to_tell": 1}}, "DD-r²SCAN against HSE06": {"on_each_member's_sign": {"agree": 2, "disagree": 0}, "on_each_pair's_order": {"agree": 0, "disagree": 0, "too_close_to_tell": 1}, "mean_difference": -0.3, "mean_absolute_difference_as_percent_of_the_mean_size": 12.0, "mean_absolute_difference_in_changes_between_members_as_percent_of_their_mean_size": null}, "r²SCAN against HSE06": {"on_each_member's_sign": {"agree": 2, "disagree": 0}, "on_each_pair's_order": {"agree": 0, "disagree": 0, "too_close_to_tell": 1}, "mean_difference": -1.1, "mean_absolute_difference_as_percent_of_the_mean_size": 44.0, "mean_absolute_difference_in_changes_between_members_as_percent_of_their_mean_size": null}}}]}